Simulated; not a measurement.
{"title": "Ordered monolayers of R–NH₂ (R = phenyl) on bare Ta(110)", "method": "Plane-wave PAW DFT in VASP 6.6.1, at 0 K with no vibrations. rev-vdW-DF2 relaxed the structures, and r²SCAN+rVV10, optB88-vdW and BEEF-vdW are single points on those. The three vdW-DFs use VASP's recommended PAW datasets at 500 eV, and r²SCAN+rVV10 harder ones at 600 eV. The single points have real-space projectors, a dipole correction and on a metal a finer mesh of k-points than the relaxations. Smearing is Gaussian, of 0.15 eV on a metal and otherwise 0.03, and energies are extrapolated to none. At each density, rigid molecules with extended chains were packed from random starts, the learned potential PET-MAD-S with D3 relaxed and varied the best of those, and DFT relaxed the lowest few. The free molecule is the lowest of up to four conformers, with its chain extended. Further searches started with a ring lying flat on the face, and at each density also with an upright molecule beside it. That one was free to leave the face.", "known_errors": "This kind of calculation missed our marks against measured monolayers, each of which was compared at its measured density, or else at the one with the lowest energy per molecule. For 33 layers the change of work function was off by 0.5 to 0.6 eV (69 to 87%, by the functional), mostly too negative, which is about as poor as guessing one value. Only 8 of those were measured from a clean face, and there rev-vdW-DF2 was off by 0.4 eV (56%). The tilts of 22 were off by 23° (109%), mostly too large. The thicknesses of 13 were off by 18%, and the densities of 18 by 19%, both mostly too small. The energies are unchecked. A second, harder search of 55 random layers found a packing over 0.1 eV lower for 3 of them, by up to 0.3 eV (16%). It moved their changes of work function, which depend strongly on the packing, by about 0.14 eV (12%) on average, and by up to 1.6 eV. Finer k-points moved 16 layers' energies by at most 0.02 eV (0.3% on average). The layer is a perfect crystal with at most three molecules in its cell, on a flat face. So small a cell can space the heads unevenly, which overstates a layer's crowding. A real layer has disordered chains, domains and pinholes, and may rebuild the face, as thiolates do on Cu, Ag and Au by binding adatoms. The search started from the stated form of the head, with acidic protons free to move, so another form may be lower. No barrier to forming the layer, or to its falling apart, was calculated. The energies leave out the entropy that a gas loses on binding, and any solvent, so they don't by themselves say which density forms. ", "face": {"name": "bare Ta(110)", "made": "The slab was cut from the bulk crystal, with 4 atomic layers. The lowest 2 are held at the bulk's places. It keeps the lattice constants of r²SCAN+rVV10, and was relaxed again in each layer's own cell."}, "molecule": {"formula": "C₆H₇N", "smiles": "Nc1ccccc1", "R": "phenyl"}, "equation": "R–NH₂ → RNH₂*", "notation": "* marks what is on the face, and a negative energy is downhill from the clean face and the gas. A tilt is from the face's normal, and the thickness runs from the clean face's highest atom to each molecule's highest, both other than H, and is averaged over the cell's molecules. The change of work function is that of the vacuum level over the face, against that under the slab.", "layers": [{"molecules_per_nm²": 5.21, "area_per_molecule_Å²": 19.2, "molecules_in_the_cell": 2, "k_points": "6×8", "energy_of_the_equation_per_molecule_eV": {"rev-vdW-DF2": -1.48, "r²SCAN+rVV10": -1.72, "optB88-vdW": -1.43, "BEEF-vdW": -0.8}, "energy_per_area_in_rev-vdW-DF2_eV_per_nm²": -7.7, "change_of_work_function_eV": {"rev-vdW-DF2": -2.57, "r²SCAN+rVV10": -2.78, "optB88-vdW": -2.54, "BEEF-vdW": -2.51}, "work_function_of_the_clean_slab_eV": {"rev-vdW-DF2": 5.01, "r²SCAN+rVV10": 5.02, "optB88-vdW": 4.99, "BEEF-vdW": 5.01}, "tilt_of_each_tail_degrees": [79, 62], "thickness_Å": 4.6, "each_molecule's_bonds_to_the_face_Å": ["C–Ta 2.16, N–Ta 2.27, C–Ta 2.32, C–Ta 2.38, C–Ta 2.38, C–Ta 2.39, C–Ta 2.41, C–Ta 2.47, C–Ta 2.48, C–Ta 2.58, C–Ta 2.64, C–Ta 2.76", "none"], "packings_relaxed_with_the_potential": 80, "DFT's_other_packings_above_it_eV_per_molecule": [0.68, 0.7], "doubts": ["Some of these results are doubtful; see the notes after them."], "notes_on_the_results": {"doubts": ["Not every molecule has a bond to the face, going by distances.", "A ring has leant over, and binds the metal through its own carbons, so its values are unlike an upright layer's, which in BEEF-vdW is often the lower."]}}, {"molecules_per_nm²": 4.35, "area_per_molecule_Å²": 23.0, "molecules_in_the_cell": 2, "k_points": "5×8", "energy_of_the_equation_per_molecule_eV": {"rev-vdW-DF2": -1.8, "r²SCAN+rVV10": -2.04, "optB88-vdW": -1.78, "BEEF-vdW": -1.25}, "energy_per_area_in_rev-vdW-DF2_eV_per_nm²": -7.8, "change_of_work_function_eV": {"rev-vdW-DF2": -2.35, "r²SCAN+rVV10": -2.55, "optB88-vdW": -2.32, "BEEF-vdW": -2.25}, "work_function_of_the_clean_slab_eV": {"rev-vdW-DF2": 4.99, "r²SCAN+rVV10": 4.99, "optB88-vdW": 4.98, "BEEF-vdW": 5.0}, "tilt_of_each_tail_degrees": [84, 66], "thickness_Å": 4.5, "each_molecule's_bonds_to_the_face_Å": ["C–Ta 2.16, C–Ta 2.21, N–Ta 2.26, C–Ta 2.26, C–Ta 2.43, C–Ta 2.44, C–Ta 2.46, C–Ta 2.54, C–Ta 2.59, C–Ta 2.66, C–Ta 2.74, C–Ta 2.79", "none"], "packings_relaxed_with_the_potential": 78, "DFT's_other_packings_above_it_eV_per_molecule": [0.11], "doubts": ["Some of these results are doubtful; see the notes after them."], "notes_on_the_results": {"doubts": ["Not every molecule has a bond to the face, going by distances.", "A ring has leant over, and binds the metal through its own carbons, so its values are unlike an upright layer's, which in BEEF-vdW is often the lower."]}}, {"molecules_per_nm²": 3.72, "area_per_molecule_Å²": 26.8, "molecules_in_the_cell": 2, "k_points": "6×6", "energy_of_the_equation_per_molecule_eV": {"rev-vdW-DF2": -1.72, "r²SCAN+rVV10": -2.02, "optB88-vdW": -1.63, "BEEF-vdW": -1.0}, "energy_per_area_in_rev-vdW-DF2_eV_per_nm²": -6.4, "change_of_work_function_eV": {"rev-vdW-DF2": -2.08, "r²SCAN+rVV10": -2.27, "optB88-vdW": -2.05, "BEEF-vdW": -1.97}, "work_function_of_the_clean_slab_eV": {"rev-vdW-DF2": 5.02, "r²SCAN+rVV10": 5.02, "optB88-vdW": 5.0, "BEEF-vdW": 5.02}, "tilt_of_each_tail_degrees": [86, 32], "thickness_Å": 4.4, "each_molecule's_bonds_to_the_face_Å": ["C–Ta 2.14, C–Ta 2.14, C–Ta 2.18, N–Ta 2.24, C–Ta 2.35, C–Ta 2.40, C–Ta 2.41, C–Ta 2.46, C–Ta 2.47, C–Ta 2.51, C–Ta 2.55, C–Ta 2.70", "N–Ta 2.60"], "packings_relaxed_with_the_potential": 78, "doubts": ["Some of these results are doubtful; see the notes after them."], "notes_on_the_results": {"doubts": ["A ring has leant over, and binds the metal through its own carbons, so its values are unlike an upright layer's, which in BEEF-vdW is often the lower."]}}], "between_the_densities": {"molecules_per_nm²_with_the_lowest_energy_per_molecule": {"rev-vdW-DF2": 4.35, "r²SCAN+rVV10": 4.35, "optB88-vdW": 4.35, "BEEF-vdW": 4.35}, "one_density_is_within_0.05_eV_of_the_lowest_in_every_method": true, "energy_of_each_added_molecule_eV": {"from 3.72 to 4.35 per nm²": {"rev-vdW-DF2": -2.3, "r²SCAN+rVV10": -2.2, "optB88-vdW": -2.7, "BEEF-vdW": -2.7}, "from 4.35 to 5.21 per nm²": {"rev-vdW-DF2": 0.2, "r²SCAN+rVV10": -0.1, "optB88-vdW": 0.3, "BEEF-vdW": 1.4}}, "note": "An added molecule's energy is a small difference between two layers, which magnifies their errors several times."}, "structure_of_one_layer": {"molecules_per_nm²": 3.72, "cell_Å": [[-0.0, 8.068, 0.0], [-6.656, 2.689, 0.0], [0.0, 0.0, 30.0]], "atoms_Å": ["Ta -2.85 4.03 1.00 held", "Ta -1.90 5.38 3.33 held", "Ta -0.92 6.73 5.64", "Ta -0.00 -0.04 7.85", "Ta -3.80 6.72 1.00 held", "Ta -2.85 8.07 3.33 held", "Ta -1.89 1.36 5.68", "Ta -0.96 2.61 8.12", "Ta -4.75 9.41 1.00 held", "Ta -3.80 2.69 3.33 held", "Ta -2.87 4.00 5.62", "Ta -1.88 5.33 7.94", "Ta -5.70 4.03 1.00 held", "Ta -4.75 5.38 3.33 held", "Ta -3.80 6.73 5.64", "Ta -2.87 8.02 8.11", "Ta 0.00 4.03 1.00 held", "Ta -5.70 8.07 3.33 held", "Ta -4.74 9.41 5.64", "Ta -3.79 2.73 7.92", "Ta -0.95 6.72 1.00 held", "Ta 0.00 0.00 3.33 held", "Ta -5.71 4.03 5.63", "Ta -4.75 5.46 8.00", "Ta -1.90 1.34 1.00 held", "Ta -0.95 2.69 3.33 held", "Ta -0.02 4.02 5.68", "Ta -5.66 8.08 8.02", "N -5.46 7.83 10.24", "C -4.31 6.99 9.88", "C -2.99 7.59 10.25", "C -1.84 6.69 9.91", "C -1.98 5.20 10.07", "C -3.36 4.69 9.73", "C -4.55 5.53 10.13", "H -6.20 7.31 10.72", "H -5.19 8.66 10.78", "H -2.96 8.09 11.23", "H -0.88 7.06 10.32", "H -1.47 4.73 10.91", "H -3.47 3.63 10.07", "H -5.04 5.26 11.08", "N -1.10 2.04 10.65", "C -1.52 2.56 11.90", "C -2.89 2.58 12.22", "C -3.33 3.16 13.41", "C -2.42 3.73 14.30", "C -1.06 3.69 14.00", "C -0.61 3.11 12.82", "H -0.13 1.69 10.65", "H -1.73 1.29 10.31", "H -3.60 2.14 11.52", "H -4.40 3.17 13.63", "H -2.77 4.19 15.23", "H -0.33 4.11 14.70", "H 0.47 3.07 12.61"]}, "run_times": ["rev-vdW-DF2 relaxation of a molecule in VASP, with the learned potential PET-MAD-S choosing the steps (14 atoms): 173 s on 32 vCPUs (AMD EPYC).", "single points of a molecule in VASP, in rev-vdW-DF2, optB88-vdW, BEEF-vdW (14 atoms): 214 s on 32 vCPUs (AMD EPYC).", "single points of a molecule in VASP, in r²SCAN+rVV10 (14 atoms): 139 s on 32 vCPUs (AMD EPYC).", "search over packings with the learned potential PET-MAD-S and D3, 9 runs (48 to 56 atoms): 202 to 536 s each on 32 vCPUs (AMD EPYC, Intel Xeon).", "rev-vdW-DF2 relaxation in VASP, with the learned potential PET-MAD-S choosing the steps, 16 runs (20 to 48 atoms): 506 to 2,297 s each on 16 vCPUs (AMD EPYC, Intel Xeon).", "single points in VASP, in rev-vdW-DF2, optB88-vdW, BEEF-vdW, 5 runs (20 to 48 atoms): 1,692 to 2,230 s each on 16 vCPUs (AMD EPYC).", "single points in VASP, in r²SCAN+rVV10, 6 runs (20 to 56 atoms): 2,316 to 4,507 s each on 32 vCPUs (AMD EPYC, Intel Xeon).", "single points in VASP, in rev-vdW-DF2, with spin (48 atoms): 602 s on 16 vCPUs (Intel Xeon).", "rev-vdW-DF2 relaxation in VASP, with the learned potential PET-MAD-S choosing the steps, 9 runs (52 to 56 atoms): 679 to 2,309 s each on 32 vCPUs (AMD EPYC, Intel Xeon).", "single points in VASP, in rev-vdW-DF2, optB88-vdW, BEEF-vdW, 3 runs (52 to 56 atoms): 2,163 to 3,443 s each on 32 vCPUs (AMD EPYC).", "single points in VASP, in rev-vdW-DF2, with spin, 2 runs (52 to 56 atoms): 376 to 859 s each on 32 vCPUs (AMD EPYC, Intel Xeon)."]}